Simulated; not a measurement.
{"property": "how strain changes a point defect's energies", "host": "bixbyite Y2O3", "formula": "Y2O3", "defect": "Zn on a site of Y", "symbol": "Zn_Y", "method": "Plane-wave PAW DFT, in a supercell of 160 sites with one k-point away from Γ, Gaussian smearing of 0.01 eV and no symmetry, at 0 K and without vibrations, dispersion or spin–orbit coupling. Each charge starts from its own lowest site, structure and spin, which a search of many sites, rebonded shapes and random moves had found in r²SCAN and HSE06, without strain and with an older build. HSE06 relaxed the atoms to 0.005 eV/Å without strain, and to 0.01 at each strain of the series. DD-r²SCAN and r²SCAN each moved the atoms again, without strain. Each method has its own lattice and elastic constants, and its cutoff's middle is 510 eV in HSE06, 570 eV in DD-r²SCAN and 570 eV in r²SCAN. DD-r²SCAN is a dielectric-dependent global hybrid on r²SCAN, whose 26.7% of exact exchange is the inverse of r²SCAN's optical permittivity. Each relaxed cell was searched for lower electronic states. A strained one starts from the unstrained structure and magnetic order, so another form may come lower under strain. Dipoles come from the stress less the perfect supercell's, averaged over the defect's own symmetry. Charged formation energies have Kumagai and Oba's correction, with r²SCAN's static permittivity and its slope in the strain. Their dipoles take the band edge's own slope, in place of the program's estimated offset.", "known_error": "Against measurements, and as a share of their mean size, HSE06 missed the volumes of 12 dopants in Si, Ge, GaAs and diamond by 20% on average, the pressure shifts of 16 levels in Si, Ge, GaAs and InP by 19%, and the traceless dipoles of 6 defects in Si and diamond by 26%, with every clear sign right. Most of those levels' shifts are largely the band's own. No other host was checked, and so no oxide or nitride.", "definitions": "Strain and stress are positive in tension. The conventional cell's a lies along x and its b in the plane of x and y, and tensors are listed as xx, yy, zz, yz, xz and xy. The elastic dipole is minus the formation energy's slope in the strain, with the atoms' chemical potentials fixed. The relaxation volume is that energy's slope in the pressure, where 1 Å³ is 6.24 meV/GPa. It's the crystal's change of volume at a fixed number of sites. An atom's listed neighbours are only its nearest, and may leave out bonds that are over about a tenth longer. A charged defect's values depend on where its electrons go, and have the Fermi level tied to the valence band's top unless they name the conduction band. Where a strain splits either edge, dipoles and slopes take its mean, while the series takes the highest valence state and the lowest conduction one. Under biaxial strain the crystal is a film on the named plane with a free face, and under uniaxial stress a bar along the named direction with free sides, both by linear elasticity. Slopes are for the printed orientation under each equivalent plane or direction. The series takes at each sign the one that lowers the energy most, as if the defect could turn. The values hold only for the printed form and its copies under the host's symmetry. Any form on an unlike site or along an unlike bond wasn't strained, though it can lie close in energy and have slopes of the other sign.", "notes": ["By the search it can also take the charge -3, 0, +1 and +2, at which it wasn't strained.", "At a volume change of +1.5% in HSE06, the charge -1 may have changed its form, as an atom moved 0.38 Å.", "At a biaxial strain of +2% in HSE06, the charge -1 may have changed its form, as an atom moved 0.39 Å."], "host_crystal": {"space_group": "Ia-3", "a_b_c_Å": {"HSE06": [10.587, 10.587, 10.587], "DD-r²SCAN": [10.566, 10.566, 10.566], "r²SCAN": [10.609, 10.609, 10.609]}, "volume_per_atom_Å3": {"HSE06": 14.83, "DD-r²SCAN": 14.75, "r²SCAN": 14.93}, "bulk_modulus_GPa": {"HSE06": 149, "DD-r²SCAN": 156, "r²SCAN": 149}, "elastic_constants_in_HSE06_GPa": {"C11": 226, "C12": 110, "C44": 76}, "band_gap_eV": {"HSE06": 5.69, "DD-r²SCAN": 6.87, "r²SCAN": 4.67}, "gap_under_pressure_meV_per_GPa": {"HSE06": 28.9, "DD-r²SCAN": 29.2, "r²SCAN": 27.2}, "dipole_to_add_per_unit_charge_for_the_conduction_band_in_HSE06_eV": [4.3, 4.3, 4.3, 0.0, 0.0, 0.0]}, "states": [{"charge": -1, "net_spin_μB": 0, "structure_in_HSE06": {"point_group_within_0.1_Å": "-3", "in_words": "One Zn has 6 O at 2.24 to 2.27 Å, and lies on a site of Y, which in the perfect crystal has 6 neighbours at a mean 2.28 Å.", "nearest_atoms_Å": ["Zn 0.00 0.00 0.00", "O -1.02 1.36 1.46", "O 1.36 1.47 -1.02", "O 1.46 -1.02 1.36", "O 1.01 -1.39 -1.49", "O -1.39 -1.49 1.01", "O -1.49 1.01 -1.39"]}, "Bader_charges_and_volumes_in_HSE06": "Zn +1.37 e and 10.6 Å³; the perfect host's O -1.49 e and 16.2 Å³; the perfect host's Y +2.23 e and 12.8 Å³", "elastic_dipole_eV": {"HSE06": [-4.7, -4.7, -4.7, 1.4, 1.4, 1.4], "DD-r²SCAN": [-5.6, -5.6, -5.6, 1.4, 1.4, 1.4], "r²SCAN": [-5.4, -5.4, -5.4, 1.3, 1.3, 1.3]}, "relaxation_volume_Å3": {"HSE06": -5.0, "DD-r²SCAN": -5.8, "r²SCAN": -5.8}, "relaxation_volume_with_the_Fermi_level_at_the_conduction_band_Å3": {"HSE06": -9.7, "DD-r²SCAN": -10.5, "r²SCAN": -10.1}, "slopes_of_the_formation_energy": {"meV_per_%_of_biaxial_strain": {"(0 0 1), (0 1 0), (1 0 0)": {"HSE06": 48, "DD-r²SCAN": 56, "r²SCAN": 53}}, "meV_per_%_of_strain_under_uniaxial_stress": {"[1 1 0], [1 0 1], [0 1 1]": {"HSE06": 3, "DD-r²SCAN": 6, "r²SCAN": 5}, "[1 -1 0], [1 0 -1], [0 1 -1]": {"HSE06": 36, "DD-r²SCAN": 40, "r²SCAN": 37}}}}], "agreement_of_the_methods": "Each of the defect's volumes and slopes has 3 methods. Of the 4 that aren't close to zero, they agree on every sign, and their range is a median 12% of the largest size.", "series_in_HSE06": {"hydrostatic_pressure": {"volume_change_%": [-1.5, 0.0, 1.5], "pressure_GPa": [2.31, 0.0, -2.16], "band_gap_eV": [5.75, 5.685, 5.621], "charge_-1": {"change_in_formation_energy_meV": [-75, 0, 46], "mean_distance_from_Zn_to_its_6_nearest_O_Å": [2.24, 2.257, 2.345]}}, "biaxial_strain_on_(0 0 1)_unless_another_is_named": {"strain_%": [-2.0, -1.0, 0.0, 1.0, 2.0], "stress_GPa": [-4.82, -2.34, 0.0, 2.22, 4.31], "volume_change_per_unit_strain": 1.02, "band_gap_eV": [5.732, 5.714, 5.685, 5.617, 5.537], "rise_of_the_valence_top_beyond_its_mean_slope_meV": [33, 13, 0, 23, 56], "charge_-1": {"change_in_formation_energy_meV": [-160, -69, 0, 6, -35], "mean_distance_from_Zn_to_its_6_nearest_O_Å": [2.237, 2.246, 2.257, 2.307, 2.357]}}, "uniaxial_stress_along_[1 1 0]_unless_another_is_named": {"strain_%": [-1.0, 0.0, 1.0], "stress_GPa": [-1.86, 0.0, 1.8], "volume_change_per_unit_strain": 0.41, "band_gap_eV": [5.696, 5.685, 5.658], "rise_of_the_valence_top_beyond_its_mean_slope_meV": [5, 0, 8], "charge_-1": {"direction": ["[1 -1 0]", null, "[1 1 0]"], "change_in_formation_energy_meV": [-46, 0, -9], "mean_distance_from_Zn_to_its_6_nearest_O_Å": [2.254, 2.257, 2.263]}}}, "run_times": ["HSE06 relaxation and search for lower states of the perfect supercell, in the DFT code (160 atoms): 39 s on one H200.", "HSE06 relaxation and search for lower states, in the DFT code (160 atoms): 46 s on one H100.", "HSE06 relaxations and searches for lower states under strain of the perfect supercell, in the DFT code, 4 runs (160 atoms): 63 to 116 s each on one H200.", "HSE06 relaxations and searches for lower states under strain, in the DFT code (160 atoms): 292 s on one H100.", "DD-r²SCAN relaxation and search for lower states of the perfect supercell, in the DFT code (160 atoms): 51 s on one H200.", "DD-r²SCAN relaxation and search for lower states, in the DFT code (160 atoms): 72 s on one H100.", "r²SCAN relaxation and search for lower states of the perfect supercell, in the DFT code (160 atoms): 117 s on 16 vCPUs (AMD EPYC).", "r²SCAN relaxation and search for lower states, in the DFT code (160 atoms): 180 s on 16 vCPUs (AMD EPYC)."]}